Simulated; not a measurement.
{"reaction": "Pt(MeCp)(CH3)2Cl + HCl → Pt(MeCp)(CH3)Cl2 + CH4", "what": "Protolysis in the gas: the Cl of HCl takes the place of CH3 on Pt, and that leaves with its H.", "abbreviations": {"MeCp": "methylcyclopentadienyl, C6H7"}, "about": "One reaction of two uncharged molecules in the gas. The first is a precursor for atomic layer or chemical vapour deposition, a fragment of one or the product of its earlier exchanges, and the other a co-reactant, etchant, by-product or radical that it may meet. Such reactions run where doses overlap, and are only analogues of those on a surface. The reaction was listed by rule, so the same pair may react faster in another way, and its molecules may never have been made. Each is taken as a monomer, though some, such as BH3 and many of Al's, dimerise. Formulas show which atoms are joined, and no multiple bonds.", "method": {"program": "PySCF 2.15.1, in Gaussian basis sets with density fitting. Elements beyond Kr have scalar-relativistic core potentials, and lighter ones no relativity.", "search": "The learned potential OrbMol-v2 searched each molecule's shapes, conformers and spins. It sought the path from random guesses with the bonds half made, and by drawing the free molecules together, and followed each saddle down on both sides. Isomers of one complex are taken to interconvert freely.", "structures": "The lowest few forms of each molecule and the lowest path's saddles were relaxed in ωB97X-D3(BJ), in def2-TZVP with def2-SVP on C and H. So were that path's intermediates, and the reactants' complex and the deepest one where the potential binds them by over 34 kJ/mol, in one whole spin. That functional also gave the harmonic vibrations (by finite differences), the dipoles, the Mayer bond orders and the Hirshfeld charges, whose free atoms are spherical, spin-restricted Hartree–Fock ones.", "energies": "Single points on those structures in def2-TZVPD, with no counterpoise correction. ωB97M-V is the main method, and each molecule has the spin that is lowest in it. Open shells are unrestricted, and so is a singlet saddle, pair's complex or molecule with a partly filled d shell, where ωB97X-D3(BJ) finds that lower. Those states were tested for stability only in that functional, from which the others start. The d⁰ molecules of Cr, Ru and Os were tested too, unless a doubt says otherwise, but are taken as open shells only where all four functionals prefer that by 8 kJ/mol or more, since exact exchange favours it. Other singlet molecules are restricted and untested. r²SCAN has no exact exchange, and usually puts barriers too low. Spin–orbit coupling is left out, but for the levels of free O, OH and halogen atoms, which are from separate first-order PBE0 runs in our DFT code.", "thermal_terms": "Ideal gases at 1 bar, of rigid rotors with unscaled harmonic vibrations, each in one conformer. The entropy of modes under about 100 cm⁻¹ is damped by Grimme's formula. All the methods share these terms.", "rates": "Transition-state theory from the free reactants over each saddle, with Eckart's tunnelling. That is in series with their meeting, as hard spheres 5 Å across, and with the products' parting, by detailed balance with such a meeting (or for a single product, with its falling apart at kT/h). They're forward rates, in the limit of high pressure, with any complex in a steady state. An error of 10 kJ/mol changes one eightfold at 300 °C. The shared entropies' error can be tenfold too, and isn't in the spread."}, "known_errors": ["Against measurements on small molecules, ωB97M-V missed three of our five marks. Its reaction enthalpies are off by 7 kJ/mol on average (8%) in 27 cases with no transition metal, which passed, and by 20 (24%) in 14 with one, which missed. Its 16 rates of abstraction are off threefold on average, which passed. Its 12 other rates are off twentyfold, and their changes between like cases by 106%, which missed. The worst are its only two of transition metals: Ti(NMe2)4 with NH3 is ten million times too slow, for no known reason, and Fe(CO)4 with H2, which changes spin, 20,000 times too fast. Its 20 activation energies are off by 7 kJ/mol (42%), which missed. In that order CCSD(T), which lacks that Ti case, is off by 6%, 16%, elevenfold, eightfold and 21%. Four more cases have no calculated rate. Nearly all the rates are of silanes and germanes, and none is of Mo, W, Ru, Rh or Ir, nor of an exchange between centres, a silylation, an addition to an oxo or a transfer of O.", "In 47 random cases with a rate, most of them small, a separate search from other random starts gave one over ten times higher in 1 (2%), by 300,000 times, and over ten times lower in 2.", "DFT refines only the potential's lowest saddle for a stage, unless that fails. "], "molecules": {"Pt(MeCp)(CH3)2Cl": {"spin": "singlet", "reacting_bonds": ["Pt–C 2.05 Å, order 0.92"], "charges_e": ["Pt +0.49"], "dipole_D": 5.04, "symmetry_number": 1}, "HCl": {"spin": "singlet", "reacting_bonds": ["H–Cl 1.28 Å, order 0.99"], "dipole_D": 1.26, "symmetry_number": 1}, "Pt(MeCp)(CH3)Cl2": {"spin": "singlet", "reacting_bonds": ["Pt–Cl 2.31 Å, order 0.82"], "charges_e": ["Pt +0.50"], "dipole_D": 7.62, "symmetry_number": 1}, "CH4": {"spin": "singlet", "reacting_bonds": ["H–C 1.10 Å, order 1.00"], "dipole_D": 0.0, "symmetry_number": 12}}, "reaction_enthalpy_at_298_K_kJ_mol": {"ωB97M-V": -51.2, "PW6B95-D3(BJ)": -58.1, "PBE0-D3(BJ)": -53.5, "r²SCAN-D4": -57.8, "range": "6.9 kJ/mol, 13% of their mean size", "signs": "agree"}, "of_which_zero_point_kJ_mol": 6.5, "reaction_entropy_at_298_K_J_mol_K": -8.9, "ωB97M-V_reaction_free_energy_at_1_bar_kJ_mol": {"100 °C": -48.0, "200 °C": -47.2, "300 °C": -46.3, "400 °C": -45.3}, "paths": [{"whole_spin": "singlet", "tries": 192, "path": "The lowest found. A lower one may exist.", "stages": [{"saddle_between": "the reactants' complex and an intermediate that of the reacting bonds has only the old Pt–C and the new H–C, by descents on the potential, whose saddle is like this one", "imaginary_mode_cm-1": "545i", "enthalpy_over_the_free_reactants_at_298_K_kJ_mol": {"ωB97M-V": 123.3, "PW6B95-D3(BJ)": 119.1, "PBE0-D3(BJ)": 111.0, "r²SCAN-D4": 107.7, "range": "15.6 kJ/mol, 14% of their mean size", "signs": "agree"}, "of_which_zero_point_kJ_mol": 1.1, "entropy_at_298_K_J_mol_K": -152.7, "parting": ["Pt–C 2.26 Å, order 0.55", "H–Cl 1.92 Å, order 0.34"], "forming": ["Pt–Cl 3.48 Å, order 0.12", "H–C 1.29 Å, order 0.48"], "other_bonds_between_the_two": ["Pt–H 1.95 Å, order 0.17"], "charge_on_the_first_reactants_atoms_e": 0.45, "structure_Å": "Pt 0.00 0.00 0.00; C 0.76 0.18 -1.91; H 0.15 0.94 -2.42; H 0.70 -0.79 -2.41; H 1.82 0.48 -1.83; C -1.60 -1.37 -0.81; H -1.82 -1.79 0.18; H -0.98 -2.04 -1.40; H -2.56 -1.23 -1.33; C -2.71 1.06 1.71; H -3.10 1.95 2.24; H -2.97 0.17 2.29; H -3.20 1.03 0.72; C -1.24 1.20 1.53; C -0.21 0.54 2.23; H -0.34 -0.20 3.03; C 1.05 0.94 1.65; H 2.04 0.57 1.94; C 0.80 1.93 0.65; H 1.55 2.44 0.05; C -0.61 2.04 0.51; H -1.17 2.63 -0.22; Cl 1.25 -1.96 0.16; Cl -2.60 1.32 -1.89; H -1.62 -0.12 -1.09"}, {"imaginary_mode_cm-1": "126i", "enthalpy_over_the_free_reactants_at_298_K_kJ_mol": {"ωB97M-V": 126.2, "PBE0-D3(BJ)": 122.2, "r²SCAN-D4": 112.7, "range": "13.5 kJ/mol, 11% of their mean size", "signs": "agree"}, "of_which_zero_point_kJ_mol": 8.6, "entropy_at_298_K_J_mol_K": -140.2, "parting": ["Pt–C 2.74 Å, order 0.26", "H–Cl 2.42 Å, order 0.07"], "forming": ["Pt–Cl 3.39 Å, order 0.24", "H–C 1.13 Å, order 0.80"], "other_bonds_between_the_two": ["Pt–H 2.07 Å, order 0.17"], "charge_on_the_first_reactants_atoms_e": 0.58, "structure_Å": "Pt 0.00 0.00 0.00; C 0.81 0.17 -1.88; H 0.25 0.98 -2.36; H 0.65 -0.78 -2.40; H 1.88 0.38 -1.80; C -1.97 -1.71 -0.85; H -1.98 -1.93 0.22; H -1.37 -2.45 -1.39; H -2.99 -1.64 -1.24; C -2.72 0.92 1.82; H -3.12 1.78 2.36; H -2.93 0.00 2.39; H -3.20 0.89 0.82; C -1.25 1.11 1.62; C -0.19 0.44 2.24; H -0.26 -0.34 2.99; C 1.04 0.87 1.58; H 2.04 0.52 1.82; C 0.71 1.95 0.66; H 1.41 2.51 0.05; C -0.70 2.04 0.62; H -1.31 2.64 -0.06; Cl 1.06 -2.05 0.11; Cl -2.50 1.50 -1.73; H -1.62 -0.66 -1.11"}], "lowest_complexes_found": [{"what": "the reactants' complex", "enthalpy_over_the_free_reactants_at_298_K_kJ_mol": {"ωB97M-V": -33.9, "PW6B95-D3(BJ)": -34.2, "PBE0-D3(BJ)": -37.2, "r²SCAN-D4": -35.5, "range": "3.3 kJ/mol, 9% of their mean size", "signs": "agree"}, "entropy_at_298_K_J_mol_K": -138.3, "parting": ["Pt–C 2.05 Å, order 0.94", "H–Cl 1.31 Å, order 0.88"], "forming": ["Pt–Cl 3.99 Å, order 0.05", "H–C 3.23 Å, order 0.00"], "charge_on_the_first_reactants_atoms_e": 0.08}, {"what": "an intermediate that of the reacting bonds has only the old Pt–C and the new H–C", "enthalpy_over_the_free_reactants_at_298_K_kJ_mol": {"ωB97M-V": 120.3, "PBE0-D3(BJ)": 118.1, "r²SCAN-D4": 114.7, "range": "5.6 kJ/mol, 5% of their mean size", "signs": "agree"}, "entropy_at_298_K_J_mol_K": -141.7, "parting": ["Pt–C 2.49 Å, order 0.36", "H–Cl 2.39 Å, order 0.13"], "forming": ["Pt–Cl 3.54 Å, order 0.16", "H–C 1.15 Å, order 0.70"], "other_bonds_between_the_two": ["Pt–H 1.92 Å, order 0.20"], "charge_on_the_first_reactants_atoms_e": 0.58}]}], "rates": {"°C": [100, 200, 300, 400], "log10_rate_constant_cm3_per_molecule_and_s": {"ωB97M-V": [-31.8, -28.0, -25.5, -23.7], "PBE0-D3(BJ)": [-30.9, -27.2, -24.8, -23.0], "r²SCAN-D4": [-29.8, -26.4, -24.1, -22.5], "range": [2.0, 1.6, 1.4, 1.2]}, "ωB97M-V_log10_chance_per_collision": [-22.4, -18.6, -16.2, -14.4], "ωB97M-V_limited_at_300_°C_by": "a saddle"}, "doubts": ["Some of these results are doubtful; see the notes after them."], "notes_on_the_results": {"doubts": ["The singlet saddle didn't converge in PW6B95-D3(BJ).", "A complex didn't converge in PW6B95-D3(BJ)."]}, "run_times": ["search over shapes, conformers and spins, with the learned potential OrbMol-v2, 4 runs (2 to 23 atoms): 9 to 186 s each on 4 vCPUs (AMD EPYC, Intel Xeon).", "ωB97X-D3(BJ) relaxations and vibrations, and single points in four functionals, in PySCF, 2 runs (20 to 23 atoms): 3,207 to 4,187 s each on 8 vCPUs (AMD EPYC).", "ωB97X-D3(BJ) relaxations and vibrations, and single points in four functionals, in PySCF, 2 runs (2 to 5 atoms): 8 to 15 s each on 4 vCPUs (AMD EPYC).", "search for a reaction's path, with the learned potential OrbMol-v2, 2 runs (25 atoms): 1,614 to 1,660 s each on 16 vCPUs (AMD EPYC).", "ωB97X-D3(BJ) saddle search and vibrations, and single points in four functionals, in PySCF, 2 runs (25 atoms): 2,392 to 5,134 s each on 16 vCPUs (AMD EPYC).", "ωB97X-D3(BJ) relaxation of a complex, its vibrations, and single points in four functionals, in PySCF, 2 runs (25 atoms): 2,415 to 7,468 s each on 16 vCPUs (AMD EPYC)."]}